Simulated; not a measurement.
{"title": "Sb dissolved in Ta₂AlC", "series": ["Guests in Ta₂AlC, between the sites", "Guests in Ta₂AlC, on the Al site", "Guests in Ta₂AlC, on the C site", "Guests in Ta₂AlC, on the Ta site", "Sb in conducting carbides, between the sites", "Sb in conducting carbides, on a metal's site", "Sb in conducting carbides, on a non-metal's site"], "method": "Plane-wave PAW DFT in our DFT code, in a neutral periodic cell of the ideal crystal, of fixed size, at 0 K, with no zero-point energy or spin–orbit coupling. The learned potential PET-OMat-S 1.0 proposed starting structures, and gives none of the values. r²SCAN relaxed them with quicker settings: a 2×2×2 k-mesh, a smearing of 0.2 eV, coarser grids, larger cores for a host's late metals, and plane waves that fade out around 390 eV. r²SCAN's energies are single points at those structures, on a 6×6×5 mesh (interpolated from a coarser one) with that cutoff at 390 eV and a search for lower electronic and magnetic states, and are extrapolated from a smearing of 0.1 eV to none. PBEsol, RPBE and optB86b-vdW gave single points on the coarse mesh, with spin only where r²SCAN has moments and with those structures stretched to each one's own lattice, and take r²SCAN's correction for the mesh. Tantalum has 13 valence electrons.", "definitions": "A solution energy is that of putting one guest atom in the crystal, and is positive where that costs energy. The guest comes from rhombohedral Sb. A removed host atom joins its own pure element (body-centred cubic Ta; face-centred cubic Al; diamond), so energies for different sites aren't for one equilibrium. A relaxation volume is by how much the defect would swell the crystal at a fixed shape (which the bulk modulus also assumes), from the cell's pressure. The strain energy is roughly what that swelling would take off the solution energy, and hasn't been taken off.", "known_errors": "These solution energies haven't been checked against measurements. In tests, a final mesh 1.6 times as dense moved 9 solution energies by 0.03 eV on average (0.9% of their size, and 0.06 eV at most). Cells of twice the size moved 15 solution energies by 0.05 eV on average (1.4% of their size, and 0.19 eV at most). VASP in our DFT code's place moved 9 solution energies by 0.01 eV on average (0.3% of their size, and 0.03 eV at most).", "host": {"name": "Ta₂AlC", "structure": "layered MAX phase", "space_group": "P6_3/mmc (194)", "r²SCAN lattice constants, Å": [3.076, 3.076, 13.93], "r²SCAN bulk modulus, GPa": 205, "supercell": "128 sites, at least 12.3 Å from their images", "formation energy, eV per atom": {"r²SCAN": -0.62, "PBEsol": -0.58, "RPBE": -0.56, "optB86b-vdW": -0.57}}, "sites": {"on the Ta site": {"solution energy, eV": {"against pure Ta": {"r²SCAN": 4.62, "PBEsol": 4.55, "RPBE": 4.44, "optB86b-vdW": 4.48}}, "agreement": "r²SCAN, PBEsol, RPBE and optB86b-vdW put it from 4.44 to 4.62 eV, a spread of 4% of r²SCAN's value.", "in r²SCAN": {"guest's nearest atoms' distances, Å": {"Al": [2.66, 2.66, 2.67], "C": [3.0, 3.0, 3.01], "Ta": [3.21, 3.21, 3.22, 3.22, 3.24, 3.24, 3.27]}, "guest's moment, μB": 0.0, "relaxation volume, Å³": 7.8, "those distances in the perfect crystal, Å": {"C": [2.18, 2.18, 2.18]}, "guest's distance from the site, Å": 1.06, "largest move of a host atom, Å": 0.59, "strain energy of the fixed cell, eV": 0.02, "atoms around the guest (x y z from it, Å)": "Al 2.02 -1.18 1.27; Al -2.02 -1.18 1.27; Al 0.00 2.35 1.27; C 1.57 0.90 -2.40; C -1.57 0.90 -2.40; C 0.00 -1.82 -2.40; Ta -1.53 2.59 -1.10; Ta 1.53 2.59 -1.10; Ta 3.03 0.01 -1.11; Ta -3.03 0.01 -1.11; Ta 1.49 -2.65 -1.11; Ta -1.49 -2.65 -1.11; Ta 0.00 -0.02 3.27"}}, "on the Al site": {"solution energy, eV": {"against pure Al": {"r²SCAN": 1.1, "PBEsol": 0.73, "RPBE": 1.04, "optB86b-vdW": 0.9}}, "agreement": "r²SCAN, PBEsol, RPBE and optB86b-vdW put it from 0.73 to 1.10 eV, a spread of 34% of r²SCAN's value.", "in r²SCAN": {"guest's nearest atoms' distances, Å": {"Ta": [2.86, 2.86, 2.86, 2.86, 2.87, 2.87], "Al": [3.19, 3.19, 3.19, 3.19, 3.2, 3.2]}, "guest's moment, μB": 0.0, "relaxation volume, Å³": 4.6, "those distances in the perfect crystal, Å": {"Ta": [2.85, 2.85, 2.85, 2.85, 2.85, 2.85], "Al": [3.08, 3.08, 3.08, 3.08, 3.08, 3.08]}, "guest's distance from the site, Å": 0.0, "largest move of a host atom, Å": 0.12, "strain energy of the fixed cell, eV": 0.01, "atoms around the guest (x y z from it, Å)": "Ta -1.55 0.89 -2.23; Ta 1.55 0.89 2.23; Ta -1.55 0.89 2.23; Ta 1.55 0.89 -2.23; Ta 0.00 -1.80 -2.23; Ta 0.00 -1.80 2.23; Al 1.61 -2.75 0.00; Al -1.61 -2.75 0.00; Al -3.19 -0.01 0.00; Al 3.19 -0.01 0.00; Al -1.58 2.78 0.00; Al 1.58 2.78 0.00"}}, "on the C site": {"solution energy, eV": {"against pure C": {"r²SCAN": 9.27, "PBEsol": 8.77, "RPBE": 8.78, "optB86b-vdW": 8.73}}, "agreement": "r²SCAN, PBEsol, RPBE and optB86b-vdW put it from 8.73 to 9.27 eV, a spread of 6% of r²SCAN's value.", "in r²SCAN": {"guest's nearest atoms' distances, Å": {"Ta": [2.51, 2.51, 2.51, 2.51, 2.51, 2.51], "C": [3.09, 3.09, 3.09, 3.09, 3.1, 3.1]}, "guest's moment, μB": 0.0, "relaxation volume, Å³": 24.9, "those distances in the perfect crystal, Å": {"Ta": [2.18, 2.18, 2.18, 2.18, 2.18, 2.18]}, "guest's distance from the site, Å": 0.0, "largest move of a host atom, Å": 0.34, "strain energy of the fixed cell, eV": 0.22, "atoms around the guest (x y z from it, Å)": "Ta 0.00 -2.03 -1.47; Ta 0.00 2.03 1.47; Ta -1.76 -1.03 1.47; Ta -1.76 1.03 -1.47; Ta 1.76 -1.03 1.47; Ta 1.76 1.03 -1.47; C -3.09 0.00 0.00; C 3.09 0.00 0.00; C 1.55 -2.68 0.00; C -1.55 -2.68 0.00; C 1.55 2.68 0.00; C -1.55 2.68 0.00"}}, "added, as an interstitial": {"solution energy, eV": {"r²SCAN": 3.36, "PBEsol": 2.92, "RPBE": 3.25, "optB86b-vdW": 3.03}, "agreement": "r²SCAN, PBEsol, RPBE and optB86b-vdW put it from 2.92 to 3.36 eV, a spread of 13% of r²SCAN's value.", "in r²SCAN": {"form": "The guest is on a site of Al, 0.06 Å from its centre. Empty or shared site: Al (3.0 Å from the guest). An atom of Al (3.3 Å from the guest) lies off the sites, 2.41 Å from an atom of Al. An atom of Al (3.9 Å from the guest) lies off the sites, 2.43 Å from an atom of Al.", "guest's nearest atoms' distances, Å": {"Ta": [2.84, 2.84, 2.86, 2.86, 2.91, 2.91], "Al": [3.15, 3.16, 3.17, 3.22, 3.27, 3.43]}, "guest's moment, μB": 0.0, "relaxation volume, Å³": 16.9, "atoms around the guest (x y z from it, Å)": "Ta -1.52 0.81 2.26; Ta -1.52 0.81 -2.26; Ta 1.57 0.83 -2.24; Ta 1.57 0.83 2.24; Ta 0.02 -1.86 2.24; Ta 0.02 -1.86 -2.24; Al 1.59 2.73 0.00; Al 1.56 -2.75 0.00; Al 3.17 -0.06 0.00; Al -1.58 -2.81 0.00; Al -2.77 1.74 0.00; Al -3.38 -0.59 0.00", "strain energy of the fixed cell, eV": 0.1}}}, "run_times": ["r²SCAN relaxation of the perfect supercell, in our DFT code (128 atoms): 80 s on 16 vCPUs (AMD EPYC).", "r²SCAN single points at the full cutoff, on the fine mesh with a search for lower electronic states, and on the coarse mesh, in our DFT code (128 atoms): 468 s on 32 vCPUs (AMD EPYC).", "single points in PBEsol, RPBE, optB86b-vdW, in our DFT code (128 atoms): 204 s on 8 vCPUs (AMD EPYC).", "relaxations of a reference crystal or molecule in each functional, in our DFT code, 10 runs (1 to 8 atoms): 4 to 56 s each on 8 vCPUs (AMD EPYC, Intel Xeon).", "a search for single sites' forms with the learned potential PET-OMat-S 1.0, which only proposes structures, 3 runs (128 atoms): 71 to 116 s each on 4 vCPUs (AMD EPYC).", "r²SCAN relaxations of one site, in our DFT code, 3 runs (128 atoms): 111 to 134 s each on 8 vCPUs (AMD EPYC 9755).", "r²SCAN single points at the full cutoff, on the fine mesh with a search for lower electronic states, and on the coarse mesh, in our DFT code, 9 runs (128 to 129 atoms): 30 to 38 s each on one H100.", "single points in PBEsol, RPBE, optB86b-vdW, in our DFT code, 4 runs (128 to 129 atoms): 10 to 50 s each on one H100.", "a search for forms and paths with the learned potential PET-OMat-S 1.0, which only proposes structures, 2 runs (129 atoms): 2,256 to 2,601 s each on 8 vCPUs (AMD EPYC, Intel Xeon).", "a stretch of the search for the lowest path, which is many r²SCAN relaxations and elastic bands, in our DFT code, 2 runs (129 atoms): 1,662 to 1,949 s each on one H100."]}